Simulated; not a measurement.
{"material": "R-3m RbLaSe₂(10-14) on P6₃mc BeO(11-20)", "family": "junctions of semiconductors and insulators", "design": {"substrate": "BeO", "film": "RbLaSe2", "fit": 1}, "method": "One abrupt interface between two stoichiometric slabs in vacuum, at 0 K, with the film strained to the substrate. Indices are on the axes of each space group's standard setting. Each crystal was relaxed beforehand in r²SCAN+rVV10 in VASP. The learned potential PET-MAD ranked its faces and endings, and with D3 chose the arrangement, and but for magnetic metals and some other magnets set the film's thinning and inner displacements and each slab's far face, which DFT holds as they are. r²SCAN+rVV10 in our DFT code (PAW, 480 eV, dipole correction) relaxed up to 6 Å on each side of the interface, and the same atoms of each slab alone, for up to three pairs of endings. The values are those of the pair with the highest work of separation less the cost of its two cuts, which is the potential's less what the bare slabs gain in DFT. Band edges are those of the unstrained bulk crystals in HSE06, plus any spin–orbit shift from r²SCAN in VASP, lined up by the atoms' potentials in each slab's middle, and followed to the interface along any field there.", "check_against_measurements": {"summary": "The valence offsets were compared with published measurements on 103 pairs, whatever face was measured, and the conduction offsets on 40, many of them derived from measured gaps. They were 0.91 and 0.93 eV off (root mean square). Half of the valence offsets were within 0.38 eV, but 19 missed by over 1 eV, and the worst by 3.9 eV. Sorted afterwards, those with a face that is said to be made neutral by a partly filled plane, or with a warning of a field, did no better than predicting no change, and those with a gap of over 6 eV were about 1.2 eV off. The work and the dipole are unchecked. About a fifth of the library was added after this comparison: most of its magnets, ordered alloys and semimetals, every crystal of over 24 atoms, and those with Pr, Nd or a noble gas.", "properties": {"valence offset": {"bar": "missed, with a mean error in a change of 0.92 eV, against a bar of 0.35 and 1.76 for predicting no change", "least_change_taken_as_resolved": "0.95 eV"}, "conduction offset": {"bar": "missed, with a mean error in a change of 0.70 eV, against a bar of 0.35 and 1.42 for predicting no change", "least_change_taken_as_resolved": "0.95 eV"}}}, "known_limit": "Our DFT code often warns that a k-mesh, which is shifted off Γ, lacks the crystal's symmetry. For 107 bulk crystals with that warning, the HSE06 gaps were within 0.1 eV of VASP's. Its effect on the slabs is untested.", "warnings": ["Nothing tests how far the two crystals would react in time, or whether this interface could be grown. Other faces, endings or oxygen contents can give very different values."], "substrate": {"formula": "BeO", "space_group": "P6_3mc", "lattice_lengths_A": [2.689, 2.689, 4.366], "face": "(11-20)", "cells_in_the_ending": 1, "outer_planes_before_relaxing": "Be₂O₂, Be₂O₂ at 1.3 Å, Be₂O₂ at 2.7 Å", "on_the_relaxed_bare_face": "each element's outermost atom lies at a depth of 0.0 Å for O and 0.2 Å for Be", "hse06_gap_eV": 9.59, "r2scan_rvv10_gap_without_spin_orbit_coupling_eV": 8.51, "spin_orbit_coupling_included": false, "bare_ionisation_energy_eV": 8.56, "bare_electron_affinity_eV": -1.03}, "film": {"formula": "RbLaSe2", "space_group": "R-3m", "lattice_lengths_A": [4.443, 4.443, 23.658], "face": "(10-14)", "cells_in_the_ending": 1, "outer_planes_before_relaxing": "RbLaSe, Se at 0.4 Å", "on_the_relaxed_bare_face": "each element's outermost atom lies at a depth of 0.0 Å for Se, 0.0 Å for Rb and 0.4 Å for La", "note": "The lattice lengths are the unstrained crystal's, and the bare levels the strained film's.", "hse06_gap_eV": 2.87, "r2scan_rvv10_gap_without_spin_orbit_coupling_eV": 2.58, "spin_orbit_coupling_included": true, "bare_ionisation_energy_eV": 4.99, "bare_electron_affinity_eV": 2.12}, "fit": "1 cell of RbLaSe₂(10-14) on 2 of BeO(11-20), with [1-210] along [0001], in 40.7 Å² and 120 atoms; the film is strained by −1.0% and −1.7% in the plane and +0.7% along its normal", "values": {"valence_offset_eV": 3.25, "conduction_offset_eV": -3.48, "work_of_separation_J_per_m2": 0.43, "shortest_distance_across_A": 2.48, "interface_dipole_eV": -0.32, "alignment": "straddling (type I), with the lower conduction edge in RbLaSe₂ and the higher valence edge in RbLaSe₂"}, "standard_errors": {}, "definitions": {"valence_offset_eV": "The film's valence edge less the substrate's.", "conduction_offset_eV": "The film's conduction edge less the substrate's.", "work_of_separation_J_per_m2": "The energy to part the interface into two relaxed slabs, with the film still strained.", "shortest_distance_across_A": "The shortest distance between an atom of the substrate and one of the film.", "interface_dipole_eV": "How far joining raises the film's levels against the substrate's, from where a common vacuum level puts them."}, "search": ["the learned potential PET-MAD, with D3's dispersion, relaxed 32 placings, and has a work of separation of 0.56 J/m² for this one", "BeO ends, before relaxing and in one cell of its face, in Be₂O₂, Be₂O₂ at 1.3 Å, Be₂O₂ at 2.7 Å", "RbLaSe₂ ends, before relaxing and in one cell of its face, in RbLaSe, Se at 0.4 Å"], "other_endings": [], "bonding": "shortest distance across 2.48 Å (Se–Be, the film's atom first); contacts within 1.17 times their covalent radii and 0.7 Å of both atoms' shortest: Se–Be 2.5 per nm² at 2.48 Å, La–O 4.9 per nm² at 2.88–3.11 Å, La–Be 2.5 per nm² at 3.02 Å, Rb–Be 2.5 per nm² at 3.03 Å, Rb–O 4.9 per nm² at 3.04–3.23 Å", "structure": {"cell_A": [[4.366, 0.0, 0.0], [0.0, 9.314, 0.0], [0.0, 0.0, 48.0]], "symbols": "Be Be O O Be Be O O Be Be O O Be Be O O Be Be O O Be Be O O Be Be O O Be Be O O Be Be O O Be Be O O Be Be O O Be Be O O Be Be O O Be Be O O Be Be O O Be Be O O Be Be O O Be Be O O Be Be O O Be Be O O Be Be O O Be Be O O Be Be O O Be Be O O Se Rb La Se Se Rb La Se Se Rb La Se Se Rb La Se Se Rb La Se Se Rb La Se", "substrate_atoms": 96, "positions_from_the_learned_potential_A": [[4.26, 0.61, 7.35], [2.07, 4.05, 7.35], [2.76, 0.76, 7.17], [0.57, 3.9, 7.17], [0.0, 3.09, 8.43], [2.19, 1.57, 8.43], [2.72, 3.11, 8.46], [0.54, 1.55, 8.46], [4.36, 0.77, 9.83], [2.18, 3.89, 9.83], [2.72, 0.78, 9.82], [0.53, 3.88, 9.82], [4.37, 3.1, 11.16], [2.18, 1.55, 11.16], [2.72, 3.1, 11.16], [0.53, 1.55, 11.16], [4.37, 0.78, 12.5], [2.18, 3.88, 12.5], [2.72, 0.78, 12.5], [0.53, 3.88, 12.5], [4.37, 3.1, 13.85], [2.18, 1.55, 13.85], [2.72, 3.1, 13.85], [0.53, 1.55, 13.85], [4.37, 0.78, 15.19], [2.18, 3.88, 15.19], [2.72, 0.78, 15.19], [0.53, 3.88, 15.19], [4.37, 3.1, 16.53], [2.18, 1.55, 16.53], [2.72, 3.1, 16.53], [0.53, 1.55, 16.53], [4.36, 0.78, 17.87], [2.18, 3.88, 17.86], [2.72, 0.78, 17.89], [0.54, 3.88, 17.86], [4.36, 3.1, 19.14], [2.18, 1.55, 19.23], [2.72, 3.1, 19.22], [0.53, 1.55, 19.23], [4.36, 0.77, 20.61], [2.19, 3.87, 20.59], [2.71, 0.77, 20.63], [0.55, 3.9, 20.51], [4.22, 2.94, 21.49], [2.11, 1.61, 21.92], [2.77, 3.07, 21.89], [0.54, 1.65, 21.89], [4.26, 5.27, 7.35], [2.07, 8.71, 7.35], [2.76, 5.41, 7.17], [0.57, 8.56, 7.17], [0.0, 7.75, 8.43], [2.19, 6.23, 8.43], [2.72, 7.77, 8.46], [0.54, 6.21, 8.46], [4.36, 5.43, 9.83], [2.18, 8.54, 9.83], [2.72, 5.44, 9.82], [0.53, 8.53, 9.82], [4.37, 7.76, 11.16], [2.18, 6.21, 11.16], [2.72, 7.76, 11.16], [0.53, 6.21, 11.16], [4.37, 5.43, 12.5], [2.18, 8.54, 12.5], [2.72, 5.43, 12.5], [0.53, 8.54, 12.5], [4.37, 7.76, 13.85], [2.18, 6.21, 13.85], [2.72, 7.76, 13.85], [0.53, 6.21, 13.85], [4.37, 5.43, 15.19], [2.18, 8.54, 15.19], [2.72, 5.43, 15.19], [0.53, 8.54, 15.19], [4.37, 7.76, 16.53], [2.18, 6.21, 16.53], [2.72, 7.76, 16.53], [0.53, 6.21, 16.53], [4.36, 5.44, 17.86], [2.18, 8.54, 17.87], [2.72, 5.43, 17.88], [0.54, 8.55, 17.87], [4.36, 7.77, 19.17], [2.18, 6.21, 19.18], [2.72, 7.76, 19.22], [0.53, 6.22, 19.21], [4.36, 5.42, 20.56], [2.19, 8.55, 20.61], [2.72, 5.41, 20.56], [0.54, 8.55, 20.57], [4.24, 7.57, 21.57], [2.07, 6.34, 21.67], [2.76, 7.69, 21.86], [0.56, 6.24, 21.84], [4.31, 5.6, 40.83], [2.14, 8.26, 40.77], [2.13, 3.69, 40.45], [4.32, 1.6, 40.44], [2.13, 3.55, 37.54], [4.32, 6.17, 37.42], [4.31, 1.46, 37.44], [2.13, 8.75, 37.23], [4.31, 1.48, 34.4], [2.13, 4.09, 34.19], [2.13, 8.74, 34.19], [4.32, 6.7, 33.98], [2.13, 8.72, 31.15], [4.32, 2.01, 30.94], [4.32, 6.67, 30.94], [2.14, 4.62, 30.73], [4.32, 6.68, 27.97], [2.14, 9.29, 27.66], [2.13, 4.61, 27.66], [4.32, 2.57, 27.5], [2.12, 4.64, 24.76], [4.32, 7.21, 24.57], [4.3, 2.54, 24.46], [2.2, 0.59, 24.28]], "relaxed_positions_A": [[4.26, 0.61, 7.35], [2.07, 4.05, 7.35], [2.76, 0.76, 7.17], [0.57, 3.9, 7.17], [0.0, 3.09, 8.43], [2.19, 1.57, 8.43], [2.72, 3.11, 8.46], [0.54, 1.55, 8.46], [4.36, 0.77, 9.83], [2.18, 3.89, 9.83], [2.72, 0.78, 9.82], [0.53, 3.88, 9.82], [4.37, 3.1, 11.16], [2.18, 1.55, 11.16], [2.72, 3.1, 11.16], [0.53, 1.55, 11.16], [4.37, 0.78, 12.5], [2.18, 3.88, 12.5], [2.72, 0.78, 12.5], [0.53, 3.88, 12.5], [4.37, 3.1, 13.85], [2.18, 1.55, 13.85], [2.72, 3.1, 13.85], [0.53, 1.55, 13.85], [4.37, 0.78, 15.19], [2.18, 3.88, 15.19], [2.72, 0.78, 15.19], [0.53, 3.88, 15.19], [4.37, 3.1, 16.53], [2.18, 1.55, 16.53], [2.72, 3.1, 16.53], [0.53, 1.55, 16.53], [4.36, 0.78, 17.89], [2.19, 3.88, 17.88], [2.71, 0.78, 17.89], [0.54, 3.88, 17.86], [4.37, 3.1, 19.16], [2.18, 1.54, 19.26], [2.72, 3.1, 19.22], [0.53, 1.55, 19.23], [4.36, 0.77, 20.64], [2.18, 3.87, 20.61], [2.71, 0.77, 20.63], [0.54, 3.9, 20.51], [4.23, 2.95, 21.52], [2.12, 1.61, 21.97], [2.77, 3.07, 21.88], [0.54, 1.65, 21.89], [4.26, 5.27, 7.35], [2.07, 8.71, 7.35], [2.76, 5.41, 7.17], [0.57, 8.56, 7.17], [0.0, 7.75, 8.43], [2.19, 6.23, 8.43], [2.72, 7.77, 8.46], [0.54, 6.21, 8.46], [4.36, 5.43, 9.83], [2.18, 8.54, 9.83], [2.72, 5.44, 9.82], [0.53, 8.53, 9.82], [4.37, 7.76, 11.16], [2.18, 6.21, 11.16], [2.72, 7.76, 11.16], [0.53, 6.21, 11.16], [4.37, 5.43, 12.5], [2.18, 8.54, 12.5], [2.72, 5.43, 12.5], [0.53, 8.54, 12.5], [4.37, 7.76, 13.85], [2.18, 6.21, 13.85], [2.72, 7.76, 13.85], [0.53, 6.21, 13.85], [4.37, 5.43, 15.19], [2.18, 8.54, 15.19], [2.72, 5.43, 15.19], [0.53, 8.54, 15.19], [4.37, 7.76, 16.53], [2.18, 6.21, 16.53], [2.72, 7.76, 16.53], [0.53, 6.21, 16.53], [4.36, 5.44, 17.87], [2.18, 8.54, 17.88], [2.72, 5.43, 17.88], [0.53, 8.54, 17.87], [4.36, 7.77, 19.19], [2.18, 6.21, 19.21], [2.72, 7.77, 19.22], [0.53, 6.22, 19.21], [4.36, 5.42, 20.59], [2.19, 8.55, 20.64], [2.72, 5.41, 20.57], [0.54, 8.55, 20.58], [4.25, 7.58, 21.62], [2.08, 6.31, 21.74], [2.76, 7.68, 21.87], [0.56, 6.23, 21.86], [4.35, 5.71, 40.9], [2.17, 8.36, 40.84], [2.16, 3.8, 40.52], [4.35, 1.71, 40.5], [2.16, 3.66, 37.61], [4.35, 6.28, 37.49], [4.35, 1.57, 37.51], [2.17, 8.86, 37.3], [4.35, 1.59, 34.46], [2.17, 4.2, 34.26], [2.17, 8.85, 34.26], [4.36, 6.81, 34.05], [2.17, 8.82, 31.21], [4.35, 2.12, 31.01], [4.35, 6.77, 31.01], [2.17, 4.73, 30.8], [4.36, 6.77, 27.99], [2.18, 9.37, 27.74], [2.18, 4.72, 27.76], [4.36, 2.65, 27.52], [2.18, 4.76, 24.77], [4.37, 7.32, 24.64], [4.35, 2.66, 24.53], [2.25, 0.69, 24.27]], "largest_force_eV_per_A": 0.032}, "run_times": ["structure search with the learned potential PET-MAD and D3 (120 atoms): 567 s on 16 vCPUs (AMD EPYC).", "r²SCAN+rVV10 potentials and edges of a bulk crystal in our DFT code, 2 runs (4 atoms): 3 to 5 s each on 16 vCPUs (AMD EPYC).", "HSE06 band edges of a bulk crystal in our DFT code, 2 runs (4 atoms): 4 to 10 s each on 16 vCPUs (AMD EPYC).", "r²SCAN+rVV10 relaxation of a slab in our DFT code, 3 runs (24 to 120 atoms): 28 to 311 s each on 16 vCPUs (Intel Xeon).", "r²SCAN+rVV10 single point of a slab in our DFT code, 3 runs (24 to 120 atoms): 14 to 66 s each on 16 vCPUs (AMD EPYC, Intel Xeon)."]}